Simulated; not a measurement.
{"formula": "Sr2NbN3", "space_group": "Cmc2_1", "property": "effective masses", "method": {"name": "r²SCAN without spin–orbit coupling or phonons, as the bare bands' conductivity masses, averaged over each edge's carriers at 300 K", "program": "The DFT code and BoltzTraP2 26.3.1", "known_error": "We have no test on bands as narrow as its holes', whose masses depend strongly on the functional, and whose real carriers often hop as small polarons, while in our tests the electrons' masses of 12 semiconductors were 8% off HSE06's."}, "notes": ["A carrier's mass is the harmonic mean over directions.", "The distance to the next band is the least at one k-point, among the states within 0.1 eV of the edge.", "Coordinates of k are in the reciprocal axes of the conventional cell.", "The remaining notes are on the crystal's structure and ground state.", "The gap in r²SCAN is typically 20 to 30% too narrow, by our tests."], "caution": "The crystal's structure or ground state is in some doubt; see the notes after the results.", "structure": {"cell": {"a": 11.788, "b": 6.886, "c": 5.557}, "sites": [["Sr", "8b", 0.1611, 0.1704, 0], ["Nb", "4a", 0, 0.3446, 0.5278], ["N", "4a", 0, 0.3911, 0.8766], ["N", "8b", 0.1365, 0.1977, 0.4704]], "relaxed_in": "r²SCAN", "starting_structure": "a guess, made by putting other elements into a known structure and scaling its cell"}, "values": {"electron_mass_mₑ": 1.1, "electron_masses_by_direction_mₑ": {"along b": 0.97, "along c": 1.0, "along a": 1.2}, "electron_density_of_states_mass_mₑ": 1.1, "effective_density_of_conduction_states_at_300_K_per_cm3": 3e+19, "conduction_bottom_at": "Γ", "distance_to_the_next_conduction_band_eV": 0.09, "hole_mass_mₑ": 4.6, "hole_masses_by_direction_mₑ": {"along c": 3.1, "along a": 4.2, "along b": 11}, "hole_density_of_states_mass_mₑ": 5.4, "effective_density_of_valence_states_at_300_K_per_cm3": 3.1e+20, "valence_top_at": "zone-boundary point k = (1, 0, 0)", "distance_to_the_next_valence_band_eV": 0.02}, "ground_state": {"method": "r²SCAN", "program": "dft", "energy_above_hull_meV_per_atom": 0, "magnetic_order": "none"}, "notes_on_the_results": {"notes": ["The remaining notes are on the crystal's structure and ground state.", "The crystal's relaxation moved far from the starting structure."]}, "run_times": {"this_property": ["r²SCAN single point with band energies (12 atoms, 48 k-points, bands at 52 k-points): 21 s on 4 vCPUs (AMD EPYC).", "r²SCAN single point with band energies, 4 runs (12 atoms, 48 k-points): from 16 s (bands at 239 k-points) to 23 s (bands at 169 k-points) on 16 vCPUs (AMD EPYC), summing to 81 s.", "BoltzTraP2, band interpolation and Boltzmann transport (12 atoms, 7 bands, 428 irreducible k-points): 7 s on 4 vCPUs (Intel Xeon).", "Together these used 23 vCPU-minutes."]}}